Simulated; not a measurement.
{"property": "ideal tensile strength", "host": "Ag", "host_structure": "fcc", "load": "tension along [1 0 0]", "series": ["Ideal strengths of fcc Ag", "The ideal strength of fcc crystals in tension along [1 0 0]"], "definition": "The crystal is stretched along [1 0 0], which is z, with its atoms and the other five stresses relaxed. The x axis is along [0 1 0]. The ideal strength is the first peak of the true stress against the engineering strain, along a path that keeps the cell's periodicity and the symmetry that the load leaves. It is an upper bound for a crystal with no defects, and real ones usually fail far below it.", "method": "r²SCAN, PBEsol and RPBE each relaxed the crystal and followed its own path, in VASP 6.6.1 (a patched build), in a cell of 1 atom with 39,304 k-points and Methfessel–Paxton smearing of 0.3 eV. All values are from plane waves to 600 eV and the PAW dataset Ag_sv_GW. Stresses were corrected for the basis's Pulay stress. An optimiser of ours relaxed whatever the load's symmetry leaves free, until what was left should change the stress by about 1% or 0.02 GPa, though a point, even the peak, can be some 6% high where the crystal is about to give way. The highest point was then nudged, within that symmetry, and relaxed again more tightly. A fall of under 2% or 0.12 GPa isn't counted as a peak. The peak is the highest calculated point, so its strain can be off by half a step, and its stress can be about 2% low. The runs had no spin. r²SCAN's path was tested near its highest stress, and further back if it was unstable there. The test took the phonons by finite displacements (Phonopy), at the 32 wavevectors of a supercell of 32 atoms with 216 k-points, and long waves in every direction from the elastic constants under that stress. It misses instabilities at other wavevectors, and any that has healed by that strain. Wavevectors are in the conventional cell's reciprocal vectors. There is no spin–orbit coupling, zero-point motion or temperature.", "known_errors": "On the cases calculated so far, the main method missed its check against published measurements, most of them taken from abstracts or at second hand: the limit in tension should be at least the strength of the best whiskers, nanowires and sheets, and was 2.4 times that at the median of 31 axes. But it was over 10% below in 5, mostly fcc metals along [1 1 0], whose measurements are themselves doubtful. Over all, the order was right in 84% of the pairs whose measurements differ by over 30%. In a sample of cases, a finer k-mesh with less smearing moved most peaks by under 1%, but several metals' by up to 7%. Where a curve pauses, the mesh can also decide whether that pause counts as the first peak, and so change the value severalfold. Single points in a second code, our DFT code, on the same structures gave most peak stresses within 2%, and all over 1 GPa within 6%. A metal's first slope is less certain than its peak. ", "peak_stress_GPa": {"r2SCAN": 13.9, "PBEsol": 16.4, "RPBE": 10.2}, "agreement": "The methods span 6.2 GPa, or 46% of their mean size.", "strain_at_the_peak_percent": {"r2SCAN": 35.0, "PBEsol": 35.0, "RPBE": 32.5}, "how_the_path_ends": {"r2SCAN, PBEsol and RPBE": "The stress passes through a smooth peak."}, "earlier_instability": "In r²SCAN the path becomes unstable at about 10.2% strain and 5.77 GPa, which is 41% of its highest stress, by a long elastic wave that runs along about (0.7, -0.7, 0) in x, y and z and moves the atoms along (0.7, 0.7, 0). Beyond that the crystal would leave this path. It may fail there, or turn into a less symmetric form that carries more, which wasn't followed.", "peak_stress_over_modulus_under_this_load_r2SCAN": 0.338, "unstrained_crystal": {"space_group": "Fm-3m (225)", "conventional_cell_to_which_the_indices_refer": {"r2SCAN": {"a_ang": 4.106}, "PBEsol": {"a_ang": 4.055}, "RPBE": {"a_ang": 4.211}}, "modulus_under_this_load_from_the_elastic_constants_r2SCAN_GPa": 41, "the_same_from_a_parabola_through_the_path's_first_three_points_r2SCAN_GPa": 39, "structure_r2SCAN": {"cell_ang": [[2.053, 2.053, 0.0], [0.0, 2.053, 2.053], [2.053, 0.0, 2.053]], "atoms_ang": ["Ag 0.000 0.000 0.000"]}}, "path_r2SCAN": {"columns": ["strain_percent", "stress_GPa", "energy_meV_per_atom", "volume_change_percent", "strain_along_x_percent", "strain_along_y_percent", "the_Ag–Ag_bond_that_stretches_most_ang"], "rows": ["0.0 | 0.0 | 0.0 | 0.0 | 0.0 | 0.0 | 2.903", "1.0 | 0.43 | 0.2 | 0.1 | -0.4 | -0.4 | 2.912", "2.5 | 1.18 | 1.5 | 0.4 | -1.0 | -1.0 | 2.925", "5.0 | 2.6 | 6.4 | 1.0 | -1.9 | -1.9 | 2.95", "7.5 | 4.14 | 15.2 | 1.9 | -2.7 | -2.7 | 2.977", "10.0 | 5.66 | 27.7 | 2.8 | -3.3 | -3.3 | 3.006", "12.5 | 7.13 | 43.9 | 3.9 | -3.9 | -3.9 | 3.037", "15.0 | 8.47 | 63.3 | 5.0 | -4.4 | -4.4 | 3.07", "17.5 | 9.69 | 85.7 | 6.3 | -4.9 | -4.9 | 3.104", "20.0 | 10.8 | 110.7 | 7.7 | -5.2 | -5.2 | 3.139", "22.5 | 11.7 | 138.0 | 9.3 | -5.6 | -5.6 | 3.176", "25.0 | 12.5 | 167.3 | 10.9 | -5.8 | -5.8 | 3.213", "27.5 | 13.1 | 197.9 | 12.5 | -6.1 | -6.1 | 3.251", "30.0 | 13.6 | 229.9 | 14.3 | -6.2 | -6.2 | 3.291", "32.5 | 13.8 | 262.4 | 16.0 | -6.4 | -6.4 | 3.33", "35.0 | 13.9 | 295.2 | 17.8 | -6.6 | -6.6 | 3.371", "37.5 | 13.9 | 328.0 | 19.6 | -6.7 | -6.7 | 3.411", "40.0 | 13.7 | 360.4 | 21.5 | -6.8 | -6.8 | 3.453", "42.5 | 13.3 | 392.0 | 23.4 | -7.0 | -7.0 | 3.494"]}, "tests_of_stability_r2SCAN": {"columns": ["strain_percent", "lowest_phonon", "stiffness_of_the_softest_long_wave_GPa"], "rows": ["7.5 | 1.50 THz at q = (0, 0.5, -0.5) | 3.1", "10.0 | 1.24 THz at q = (0, 0.5, -0.5) | 0.2", "12.5 | 0.95 THz at q = (0, 0.5, -0.5) | -3.0", "20.0 | 0.78i THz at q = (0, 0.5, -0.5) | -10.1", "30.0 | 1.69i THz at q = (0.5, 1, 0) | -13.5"]}, "path_PBEsol_strain_percent_and_stress_GPa": "0.0 0.0; 1.0 0.55; 2.5 1.47; 5.0 3.17; 7.5 4.95; 10.0 6.76; 12.5 8.48; 15.0 10.1; 17.5 11.6; 20.0 13.0; 22.5 14.0; 25.0 14.9; 27.5 15.6; 30.0 16.1; 32.5 16.3; 35.0 16.4; 37.5 16.4; 40.0 16.1; 42.5 15.8", "path_RPBE_strain_percent_and_stress_GPa": "0.0 0.0; 1.0 0.36; 2.5 0.97; 5.0 2.12; 7.5 3.34; 10.0 4.55; 12.5 5.68; 15.0 6.69; 17.5 7.59; 20.0 8.36; 22.5 9.02; 25.0 9.53; 27.5 9.89; 30.0 10.1; 32.5 10.2; 35.0 10.1; 37.5 9.99", "at_the_highest_stress_r2SCAN": {"space_group": "I4/mmm (139)", "stresses_xx_yy_zz_yz_xz_xy_GPa_tension_positive": [0.01, 0.01, 13.9, 0.0, 0.0, 0.0], "bonds_in_the_cell_with_their_lengths_unstrained_and_here_ang": ["4 Ag–Ag: 2.90 to 3.37", "2 Ag–Ag: 2.90 to 2.71"], "structure": {"cell_ang": [[1.918, 1.918, 0.0], [0.0, 1.918, 2.772], [1.918, 0.0, 2.772]], "atoms_ang": ["Ag 0.000 0.000 0.000"]}}, "run_times": ["r²SCAN relaxation of the crystal, in VASP (1 atoms): 276 s on 16 vCPUs (AMD EPYC).", "r²SCAN relaxations along the path, in VASP, 3 runs (1 atoms): 677 to 1,299 s each on 16 vCPUs (AMD EPYC).", "r²SCAN phonons and stiffness of the unstrained crystal, in VASP (32 atoms): 4,095 s on 32 vCPUs (AMD EPYC).", "r²SCAN phonons and stiffness of the strained crystal, in VASP, 5 runs (32 atoms): 3,659 to 4,618 s each on 32 vCPUs (AMD EPYC).", "PBEsol relaxation of the crystal, in VASP (1 atoms): 75 s on 16 vCPUs (AMD EPYC).", "PBEsol relaxations along the path, in VASP (1 atoms): 1,257 s on 16 vCPUs (AMD EPYC).", "RPBE relaxation of the crystal, in VASP (1 atoms): 79 s on 16 vCPUs (AMD EPYC).", "RPBE relaxations along the path, in VASP (1 atoms): 1,205 s on 16 vCPUs (AMD EPYC)."]}